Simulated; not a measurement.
{"series": "The ideal strength of W5Si3-type crystals in shear on (1 1 0) along [0 0 1]", "what_changes": "the crystal", "about": "These values are gathered from the members' own records, and the series may have further members that aren't given here. A pair of members is compared in the methods that have both. The methods disagree on it if two put it in opposite orders, each by more than any stated margin, and it's otherwise too close to tell if one is within that margin. Signs are counted likewise. A percentage is null where the mean size is within the margin. Agreement between methods doesn't show that they're right.", "quantities": [{"quantity": "the peak stress, in GPa", "methods_and_checks": ["The ideal strength is the first peak of the true stress against the engineering strain, along a path that keeps the cell's periodicity and the symmetry that the load leaves. It is an upper bound for a crystal with no defects, and real ones usually fail far below it. Each functional followed its own path in VASP 6.6.1 (a patched build). On the cases calculated so far, the main method missed its check against published measurements, most of them taken from abstracts or at second hand: a crystal's lowest limit in shear differed from the stress at an indenter's first pop-in by 38% (1.9 GPa) at the median of 22 crystals, and was the higher in 12, and the order was right in 83% of the pairs whose measurements differ by over 30%."], "members": [{"member": "W5Si3-type Mo5Si3", "r2SCAN": 17.6, "PBEsol": 17.0, "RPBE": 15.6}, {"member": "W5Si3-type W5Si3", "r2SCAN": 16.8, "PBEsol": 15.8, "RPBE": 14.5}], "agreement": {"margin": 0.2, "all methods": {"on_each_member's_sign": {"agree": 2, "disagree": 0}, "on_each_pair's_order": {"agree": 1, "disagree": 0}}, "PBEsol against r2SCAN": {"on_each_member's_sign": {"agree": 2, "disagree": 0}, "on_each_pair's_order": {"agree": 1, "disagree": 0}, "mean_difference": -0.8, "mean_absolute_difference_as_percent_of_the_mean_size": 4.7, "mean_absolute_difference_in_changes_between_members_as_percent_of_their_mean_size": 50.0}, "RPBE against r2SCAN": {"on_each_member's_sign": {"agree": 2, "disagree": 0}, "on_each_pair's_order": {"agree": 1, "disagree": 0}, "mean_difference": -2.15, "mean_absolute_difference_as_percent_of_the_mean_size": 12.5, "mean_absolute_difference_in_changes_between_members_as_percent_of_their_mean_size": 37.5}}}, {"quantity": "the strain at the peak, in per cent", "methods_and_checks": ["The ideal strength is the first peak of the true stress against the engineering strain, along a path that keeps the cell's periodicity and the symmetry that the load leaves. It is an upper bound for a crystal with no defects, and real ones usually fail far below it. Each functional followed its own path in VASP 6.6.1 (a patched build). On the cases calculated so far, the main method missed its check against published measurements, most of them taken from abstracts or at second hand: a crystal's lowest limit in shear differed from the stress at an indenter's first pop-in by 38% (1.9 GPa) at the median of 22 crystals, and was the higher in 12, and the order was right in 83% of the pairs whose measurements differ by over 30%."], "members": [{"member": "W5Si3-type Mo5Si3", "r2SCAN": 26.3, "PBEsol": 24.5, "RPBE": 26.2}, {"member": "W5Si3-type W5Si3", "r2SCAN": 25.5, "PBEsol": 24.5, "RPBE": 25.6}], "agreement": {"margin": 2.0, "all methods": {"on_each_member's_sign": {"agree": 2, "disagree": 0}, "on_each_pair's_order": {"agree": 0, "disagree": 0, "too_close_to_tell": 1}}, "PBEsol against r2SCAN": {"on_each_member's_sign": {"agree": 2, "disagree": 0}, "on_each_pair's_order": {"agree": 0, "disagree": 0, "too_close_to_tell": 1}, "mean_difference": -1.4, "mean_absolute_difference_as_percent_of_the_mean_size": 5.4, "mean_absolute_difference_in_changes_between_members_as_percent_of_their_mean_size": null}, "RPBE against r2SCAN": {"on_each_member's_sign": {"agree": 2, "disagree": 0}, "on_each_pair's_order": {"agree": 0, "disagree": 0, "too_close_to_tell": 1}, "mean_difference": 0.0, "mean_absolute_difference_as_percent_of_the_mean_size": 0.4, "mean_absolute_difference_in_changes_between_members_as_percent_of_their_mean_size": null}}}]}